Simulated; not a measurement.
{"title": "Diffusion of Os through θ-TaN, as an interstitial", "series": ["Guests in θ-TaN, between the sites", "Os in conducting nitrides, between the sites"], "method": "Plane-wave PAW DFT in our DFT code, in a neutral periodic cell of the ideal crystal, of fixed size, at 0 K, with no zero-point energy or spin–orbit coupling. The learned potential PET-OMat-S 1.0 proposed starting structures, and gives none of the values. r²SCAN relaxed them with quicker settings: a 2×2×2 k-mesh, a smearing of 0.2 eV, coarser grids, larger cores for a host's late metals, and plane waves that fade out around 390 eV. r²SCAN's energies are single points at those structures, on a 6×6×6 mesh (interpolated from a coarser one) with that cutoff at 570 eV and a search for lower electronic and magnetic states, and are extrapolated from a smearing of 0.1 eV to none. PBEsol, RPBE and optB86b-vdW gave single points on the coarse mesh, with spin only where r²SCAN has moments and with those structures stretched to each one's own lattice, and take r²SCAN's correction for the mesh. Tantalum has 13 valence electrons.", "search": "The potential found 14 forms and tried 75 paths between them. r²SCAN then made 23 relaxations, screened the saddles that could matter by single points, and made 19 climbing-image elastic bands, from bent starts. No saddle's vibrations were calculated. Forms in which a whole row of Ta has shifted were set aside, with their lower paths, as only a periodic cell has them. The search lets the guest push out a host atom that stays near, but adds no other defect to the ideal crystal. This is diffusion through the perfect lattice, while in a real film grain boundaries are often much faster.", "definitions": "The migration barrier is the highest saddle of the lowest path found on which the guest can travel without end, over the defect's lowest form. The highest saddle over the guest's own element is the solution energy plus the barrier. The guest comes from hexagonal close-packed Os. A relaxation volume is by how much the defect would swell the crystal at a fixed shape (which the bulk modulus also assumes), and directions are on the conventional cell's three axes.", "known_errors": "Interstitials' barriers in compounds haven't been checked against measurements. In tests, a final mesh 1.6 times as dense moved 9 barriers by 0.01 eV on average (0.4% of their size, and 0.03 eV at most), and 21 vacancies' formation energies by 0.03 eV on average (1.4% of their size, and 0.13 eV at most). Cells of twice the size moved 14 barriers by 0.09 eV on average (3.0% of their size, and 0.39 eV at most), and 12 vacancies' formation energies by 0.07 eV on average (2.3% of their size, and 0.29 eV at most). VASP in our DFT code's place moved 7 barriers by 0.01 eV on average (0.3% of their size, and 0.02 eV at most), and 4 vacancies' formation energies by 0.01 eV on average (0.3% of their size, and 0.02 eV at most). The search can miss a lower path or form. Of 53 routes that a test searched again, twice as hard and with other potentials, 4 ended with a saddle or a resting form over 0.1 eV lower, and 2 with one that much higher, by up to 23% of the barrier. ", "host": {"name": "θ-TaN", "structure": "WC type", "space_group": "P-6m2 (187)", "r²SCAN lattice constants, Å": [2.936, 2.936, 2.885], "r²SCAN bulk modulus, GPa": 357, "supercell": "128 sites, at least 11.54 Å from their images", "formation energy, eV per atom": {"r²SCAN": -1.33, "PBEsol": -1.33, "RPBE": -0.94, "optB86b-vdW": -1.33}, "r²SCAN mean Bader charges, e": {"Ta": 1.66, "N": -1.66}, "r²SCAN chemical potentials, in eV from the pure elements'": {"Ta-rich": {"Ta": 0.0, "N": -2.65}, "N-rich": {"Ta": -2.65, "N": 0.0}}}, "values": {"migration barrier, eV": {"r²SCAN": 1.8, "PBEsol": 1.67, "RPBE": 1.66, "optB86b-vdW": 1.66}, "solution energy, eV": {"r²SCAN": 13.13, "PBEsol": 13.02, "RPBE": 12.27, "optB86b-vdW": 12.8}, "highest saddle over the guest's own element, eV": {"r²SCAN": 14.93, "PBEsol": 14.7, "RPBE": 13.93, "optB86b-vdW": 14.46}, "directions": "That barrier is for travel within the (0 0 1) plane or any equivalent.", "migration barrier in all three dimensions (an upper bound), eV": {"r²SCAN": 3.53, "PBEsol": 3.44, "RPBE": 3.33, "optB86b-vdW": 3.4}, "agreement": "r²SCAN, PBEsol, RPBE and optB86b-vdW put the migration barrier from 1.66 to 1.80 eV, a spread of 8% of r²SCAN's value."}, "rates": {"about": "Each is log₁₀ of a rate in s⁻¹, as ν exp(−E/kT) with that functional's energy. ν is 5 THz, the frequency in a sine-shaped well of the limiting hop's r²SCAN height, length and mass. That leaves out the entropy and the number of equivalent hops, which can add two or more decades, and an error of 0.1 eV is 0.75 decades at 400 °C.", "one interstitial's passages over the highest saddle": {"100 °C": {"r²SCAN": -11.6, "PBEsol": -9.9, "RPBE": -9.8, "optB86b-vdW": -9.7}, "400 °C": {"r²SCAN": -0.7, "PBEsol": 0.2, "RPBE": 0.2, "optB86b-vdW": 0.3}, "800 °C": {"r²SCAN": 4.3, "PBEsol": 4.8, "RPBE": 4.9, "optB86b-vdW": 4.9}}}, "the lowest form, in r²SCAN": {"form": "The guest lies off the sites, 1.45 Å from the nearest.", "guest's nearest atoms' distances, Å": {"N": [1.92, 2.03, 2.15], "Ta": [2.32, 2.32, 2.45, 2.45]}, "guest's Bader charge, e": -0.63, "guest's Bader volume, Å³": 14.2, "guest's moment, μB": 0.0, "relaxation volume, Å³": 25.9, "atoms around the guest (x y z from it, Å)": "N -1.90 0.27 0.00; N 1.94 0.58 0.00; N 0.25 -2.13 0.00; Ta 0.30 1.66 1.59; Ta 0.30 1.66 -1.59; Ta -1.52 -1.18 1.51; Ta -1.52 -1.18 -1.51; Ta 1.71 -1.17 1.47; Ta 1.71 -1.17 -1.47; N 0.21 3.20 0.00; N -1.35 0.60 2.92; N -1.35 0.60 -2.92; N 1.66 0.60 2.92; N 1.66 0.60 -2.92; Ta -2.82 1.42 -1.45; Ta -2.82 1.42 1.45; N 0.15 -1.97 2.89; N 0.15 -1.97 -2.89"}, "the highest saddle, in r²SCAN": {"on a hop in which": "an atom of N moves 1.72 Å and the guest moves 1.25 Å", "guest's nearest atoms' distances, Å": {"N": [2.03, 2.13, 2.21], "Ta": [2.34, 2.34, 2.38, 2.39]}, "guest's Bader charge, e": -0.72, "guest's Bader volume, Å³": 15.2, "guest's moment, μB": 0.0, "relaxation volume, Å³": 25.5, "atoms around the guest (x y z from it, Å)": "N 0.96 1.71 0.51; N -0.58 -2.04 -0.05; N -2.13 0.58 -0.03; Ta 1.12 -1.32 1.57; Ta 1.12 -1.26 -1.63; Ta -0.77 1.60 1.58; Ta -0.61 1.63 -1.64; Ta -2.02 -1.15 1.42; Ta -2.01 -1.13 -1.49; Ta 2.38 1.45 -1.44; N 1.03 0.52 2.96; N 0.99 0.60 -2.99; N 2.48 -2.04 -0.03; Ta 2.57 1.35 1.47; N -0.67 3.26 -0.15"}, "path": {"about": "Energies here are r²SCAN's with the quicker settings, over form A, which is the lowest with the final ones. These hops can be repeated without end, and each round advances the guest by 2.54 Å along [1 2 0] on average.", "forms": {"A": {"energy, eV": 0.0, "form": "The guest lies off the sites, 1.45 Å from the nearest."}, "B": {"energy, eV": 0.97, "form": "The guest is on a site of N, 0.65 Å from its centre. An atom of N (2.0 Å from the guest) lies off the sites, 1.89 Å from an atom of Ta."}, "C": {"energy, eV": 1.02, "form": "The guest is on a site of N, 0.31 Å from its centre. An atom of N (1.9 Å from the guest) lies off the sites, 1.9 Å from an atom of Ta."}, "D": {"energy, eV": 0.87, "form": "The guest is on a site of N, 0.35 Å from its centre. An atom of N (2.0 Å from the guest) lies off the sites, 1.88 Å from an atom of Ta."}}, "hops": [{"from": "A", "to": "B", "in which": "an atom of N moves 1.72 Å and the guest moves 1.25 Å", "top, eV": 1.75}, {"from": "B", "to": "C", "in which": "the guest moves 0.41 Å", "top, eV": 1.07}, {"from": "C", "to": "D", "in which": "the guest moves 0.58 Å", "top, eV": 1.14}, {"from": "D", "to": "C", "in which": "the guest moves 0.58 Å", "top, eV": 1.14}, {"from": "C", "to": "B", "in which": "the guest moves 0.41 Å", "top, eV": 1.07}, {"from": "B", "to": "A", "in which": "an atom of N moves 1.72 Å and the guest moves 1.25 Å", "top, eV": 1.75}, {"from": "A", "to": "A", "in which": "an atom of N moves 0.74 Å", "top, eV": 0.11}]}, "run_times": ["r²SCAN relaxation of the perfect supercell, in our DFT code (128 atoms): 56 s on 16 vCPUs (AMD EPYC).", "r²SCAN single points at the full cutoff, on the fine mesh with a search for lower electronic states, and on the coarse mesh, in our DFT code (128 atoms): 1,435 s on 16 vCPUs (AMD EPYC 9755).", "single points in PBEsol, RPBE, optB86b-vdW, in our DFT code (128 atoms): 325 s on 8 vCPUs (Intel Xeon).", "relaxations of a reference crystal or molecule in each functional, in our DFT code, 8 runs (1 to 2 atoms): 7 to 86 s each on 8 vCPUs (AMD EPYC, Intel Xeon).", "a search for forms and paths with the learned potential PET-OMat-S 1.0, which only proposes structures (129 atoms): 1,314 s on 8 vCPUs (Intel Xeon).", "a stretch of the search for the lowest path, which is many r²SCAN relaxations and elastic bands, in our DFT code (129 atoms): 679 s on one H100.", "r²SCAN single points at the full cutoff, on the fine mesh with a search for lower electronic states, and on the coarse mesh, in our DFT code, 3 runs (129 atoms): 35 to 43 s each on one H100.", "single points in PBEsol, RPBE, optB86b-vdW, in our DFT code (129 atoms): 21 s on one H100."]}